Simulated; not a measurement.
{"formula": "HfV6Sn6", "space_group": "P6/mmm", "property": "magnetic ground state among collinear orders", "method": {"name": "r²SCAN", "program": "dft", "known_error": "On metals of V to Ni other than oxides and halides in our tests, it told rightly whether a magnet has a net moment or is an antiferromagnet in 82 of 96, made strong magnets' net moments 14% too large on average, and gave moments to 13 of 22 that have no magnetic order. Its competing phases and elements may have used any of our builds. Put on one zero, their energies agreed within 0.13 meV per atom in nine of ten, but about one magnetic run in fifty ended in another state."}, "notes": ["The moments are spins alone, and a site's is that within a sphere whose radius is about 0.4 of its atom's shortest bond.", "The values with spin–orbit coupling rest on a further run, with no atom moved and the spins started along c. All the others leave it out.", "The polarisation is averaged over about 0.1 eV.", "Moments that are too large can reverse the polarisation's sign, as they do in iron.", "In our tests r²SCAN made most magnetic metals' net moments too large, a few by over half. A weak moment can be several times too large, and even a large one may not be real."], "caution": "Some of these results are doubtful; see the notes after them.", "structure": {"cell": {"a": 5.451, "c": 9.178}, "sites": [["Hf", "1a", 0, 0, 0], ["V", "6i", 0.5, 0, 0.2463], ["Sn", "2c", "1/3", "2/3", 0], ["Sn", "2d", "1/3", "2/3", 0.5], ["Sn", "2e", 0, 0, 0.328]], "relaxed_in": "r²SCAN", "starting_structure": "a guess, made by putting other elements into another crystal's structure, and relaxing or resizing it with learned potentials"}, "values": {"magnetic_order": "ferrimagnetic", "kind_of_order_is_decided_in_this_method": false, "net_moment_μB_per_formula_unit": 0.77, "magnetisation_T": 0.038, "site_moments_μB": {"Hf": -0.06, "V": [0.85, -1.26]}, "spin_polarisation_at_fermi_level_percent": 10, "with_spin_orbit": {"sizes_of_spin_moments_μB": {"V": {"from": 0.84, "to": 1.27}}, "net_spin_moment_μB_per_formula_unit": 0.74}, "without_it_on_the_same_k_points": {"sizes_of_spin_moments_μB": {"V": {"from": 0.84, "to": 1.27}}, "net_spin_moment_μB_per_formula_unit": 0.74}, "list_of_orders": [{"order": "the ground state's order (spins opposed in 2/3 of the V–V pairs at 2.71 Å, none at 4.53 Å, none at 4.65 Å and 2/3 at 4.69 Å)", "energy_meV_per_magnetic_atom": -19.6}, {"order": "spins opposed in 2/3 of the V–V pairs at 2.71 Å, none at 4.53 Å, none at 4.65 Å and 1/3 at 4.69 Å (0.4 to 1.0 μB on V)", "energy_meV_per_magnetic_atom": -17.3}, {"order": "spins opposed in all of the V–V pairs at 2.71 Å, none at 4.53 Å, none at 4.65 Å and all at 4.69 Å (1.0 μB on only 2/3 of the V)", "energy_meV_per_magnetic_atom": -14.0}, {"order": "spins opposed in 2/3 of the V–V pairs at 2.71 Å, all at 4.53 Å, all at 4.65 Å and 2/3 at 4.69 Å (0.3 to 0.5 μB on V)", "energy_meV_per_magnetic_atom": -0.8}, {"order": "no moments", "energy_meV_per_magnetic_atom": 0}]}, "ground_state": {"method": "r²SCAN", "program": "dft", "energy_above_hull_meV_per_atom": 0}, "notes_on_the_results": {"notes": ["By their coarse meshes of k-points, the list's energies can be several meV off.", "The magnetic order is undecided, since the lowest states are too close to rank with confidence. One of them has opposed spins and no net moment, and the values are for another. Spins are opposed in 2/3 of the V–V pairs at 2.73 Å. Only some starts reach its moments, and DFT often gives such a metal moments that the real one lacks, so this one's may not be real.", "This is the lowest state found from 15 collinear starts. The list's distances and energies, per V, are from rougher runs with fewer k-points, on the structure relaxed from parallel spins. With the two compared states relaxed and with the full k-points, this state lies 25 meV per V below the state without moments.", "In its magnetic order, a distortion strains the crystal by up to 0.2%, which is averaged out in the structure that is given."]}}